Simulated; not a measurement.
{"material": "amorphous Al₅₆Y₂₅Sc₁₀Si₉ oxide", "family": "silicate, aluminate and oxynitride glasses", "design": {"Al": 56, "Mg": 0, "Sr": 0, "La": 0, "Y": 25, "Sc": 10, "Ta": 0, "Ti": 0, "nitrogen": 0}, "nominal_atomic_percent": {"Al": 22.0, "Y": 9.82, "Sc": 3.93, "Si": 3.54, "O": 60.71}, "method": "One small cell of this glass, which a learned potential quenched from the melt. r²SCAN in the DFT code relaxed the atoms without spin, in a cell whose volume the potential had set, and HSE06 was run on the result. A gap lies between a cell's highest filled and lowest empty levels at Γ, so tail and defect states count. The formation energy is from the elements' crystals and O₂ and N₂ molecules, with no correction. The quench is many orders of magnitude faster than any real melt's, and the glass has no hydrogen or pores, so a deposited film may be denser or lighter. This composition may crystallise or unmix when it is really melted.", "check_against_measurements": "None of these values has been checked against measurements.", "atoms_in_the_cell": {"Al": 17, "O": 48, "Sc": 3, "Si": 3, "Y": 8}, "shows_crystalline_order": false, "formation_energy_ev_per_atom": -3.343, "r2scan_gap_ev": 4.416, "hse06_gap_ev": 5.447, "relaxation": {"converged": true, "steps": 5, "energy_change_ev": -0.058, "largest_force_left_ev_per_angstrom": 0.044}, "structure_from_the_learned_potential": {"cubic_cell_side_angstrom": 9.967, "positions_angstrom": {"Al": [[8.891, 4.888, 1.886], [2.203, 7.612, 2.34], [8.706, 2.173, 7.668], [9.775, 7.251, 0.23], [0.873, 0.201, 7.634], [5.493, 0.98, 8.938], [3.883, 3.267, 0.728], [0.997, 2.695, 2.216], [6.18, 4.445, 3.489], [1.269, 1.22, 0.059], [9.648, 7.466, 3.587], [3.724, 6.034, 0.808], [4.366, 9.679, 1.996], [3.294, 8.811, 9.298], [6.447, 7.766, 3.812], [4.026, 2.519, 3.615], [7.91, 0.009, 9.115]], "O": [[0.635, 5.185, 6.267], [3.744, 7.924, 7.844], [9.594, 5.66, 3.296], [7.208, 1.612, 8.471], [8.615, 3.947, 7.975], [8.731, 1.832, 5.866], [5.468, 8.399, 2.459], [7.273, 0.483, 0.852], [3.002, 7.641, 0.591], [3.706, 1.318, 4.967], [2.379, 3.069, 3.282], [4.36, 1.002, 7.593], [7.364, 3.986, 2.055], [7.76, 1.401, 3.379], [5.548, 4.719, 7.11], [8.799, 8.704, 0.041], [3.142, 4.644, 9.853], [0.782, 6.507, 8.934], [5.44, 6.129, 0.326], [4.84, 3.675, 2.259], [2.826, 9.262, 2.7], [1.777, 9.76, 9.128], [9.058, 0.137, 7.736], [3.324, 3.311, 6.758], [7.957, 8.071, 2.823], [7.522, 3.784, 4.646], [0.383, 2.003, 8.67], [9.894, 2.919, 3.675], [6.353, 8.575, 5.412], [0.339, 1.142, 1.526], [1.528, 7.423, 4.139], [5.31, 2.558, 9.898], [8.865, 7.345, 5.234], [3.363, 5.684, 5.744], [1.848, 1.195, 6.572], [0.244, 3.953, 1.129], [8.439, 6.078, 0.607], [0.488, 7.741, 1.805], [4.443, 9.887, 0.187], [9.813, 9.52, 3.938], [2.43, 2.278, 0.767], [2.931, 5.971, 2.417], [4.871, 3.749, 4.689], [0.974, 8.821, 6.507], [4.862, 1.252, 2.634], [6.296, 6.073, 4.002], [7.21, 6.572, 7.761], [6.385, 9.156, 8.614]], "Sc": [[8.839, 9.893, 2.182], [5.744, 7.791, 7.226], [6.474, 2.12, 1.737]], "Si": [[3.394, 1.698, 6.527], [8.493, 2.501, 4.367], [4.341, 4.442, 6.106]], "Y": [[8.457, 9.39, 5.686], [1.877, 9.704, 4.636], [6.674, 4.747, 8.97], [6.773, 7.792, 0.745], [1.666, 5.056, 4.186], [0.874, 4.299, 8.967], [8.359, 5.44, 6.073], [1.825, 6.906, 6.928]]}}, "structure_relaxed_by_dft": {"cubic_cell_side_angstrom": 9.967, "positions_angstrom": {"Al": [[8.884, 4.892, 1.904], [2.206, 7.615, 2.354], [8.704, 2.176, 7.662], [9.781, 7.26, 0.24], [0.881, 0.202, 7.637], [5.484, 0.986, 8.941], [3.888, 3.266, 0.722], [1.003, 2.696, 2.213], [6.179, 4.449, 3.482], [1.277, 1.212, 0.06], [9.65, 7.467, 3.594], [3.729, 6.032, 0.838], [4.362, 9.669, 2.002], [3.299, 8.793, 9.305], [6.435, 7.769, 3.818], [4.039, 2.509, 3.611], [7.903, 0.007, 9.114]], "O": [[0.628, 5.19, 6.256], [3.736, 7.922, 7.843], [9.579, 5.665, 3.319], [7.21, 1.604, 8.463], [8.624, 3.952, 7.983], [8.751, 1.84, 5.858], [5.437, 8.369, 2.464], [7.265, 0.489, 0.845], [3.013, 7.636, 0.61], [3.72, 1.303, 4.959], [2.39, 3.059, 3.274], [4.359, 1.007, 7.594], [7.356, 3.991, 2.041], [7.777, 1.399, 3.367], [5.544, 4.729, 7.094], [8.798, 8.711, 0.05], [3.13, 4.651, 9.878], [0.775, 6.504, 8.936], [5.442, 6.11, 0.323], [4.852, 3.66, 2.258], [2.819, 9.272, 2.708], [1.78, 9.749, 9.13], [9.062, 0.14, 7.742], [3.329, 3.306, 6.736], [7.948, 8.091, 2.834], [7.53, 3.775, 4.635], [0.398, 1.996, 8.664], [9.892, 2.941, 3.665], [6.347, 8.552, 5.429], [0.329, 1.152, 1.519], [1.523, 7.426, 4.152], [5.311, 2.558, 9.893], [8.875, 7.355, 5.235], [3.364, 5.692, 5.751], [1.866, 1.173, 6.565], [0.255, 3.972, 1.144], [8.445, 6.088, 0.62], [0.489, 7.751, 1.82], [4.443, 9.872, 0.193], [9.801, 9.535, 3.943], [2.431, 2.28, 0.754], [2.93, 5.976, 2.44], [4.867, 3.756, 4.683], [0.956, 8.826, 6.501], [4.876, 1.245, 2.618], [6.309, 6.074, 3.995], [7.21, 6.579, 7.744], [6.379, 9.152, 8.615]], "Sc": [[8.836, 9.891, 2.168], [5.728, 7.79, 7.227], [6.476, 2.126, 1.738]], "Si": [[3.402, 1.696, 6.51], [8.504, 2.498, 4.361], [4.337, 4.445, 6.097]], "Y": [[8.452, 9.372, 5.699], [1.866, 9.716, 4.642], [6.676, 4.765, 8.936], [6.762, 7.776, 0.763], [1.666, 5.05, 4.177], [0.862, 4.301, 8.989], [8.368, 5.445, 6.037], [1.811, 6.907, 6.911]]}}, "run_times": ["a learned potential's quench at 7 K/ps in LAMMPS, 4 melts to a run, 4 runs (397 to 402 atoms): 3,207 to 5,267 s each on 4 vCPUs (AMD EPYC, Intel Xeon).", "a learned potential's quench of 6 small cells in LAMMPS (79 atoms): 273 s on 4 vCPUs (AMD EPYC).", "r²SCAN relaxation, 6 runs (79 to 81 atoms): 21 to 65 s each on 16 vCPUs (AMD EPYC, Intel Xeon).", "r²SCAN single point, 6 runs (79 to 81 atoms): 6 to 13 s each on 16 vCPUs (AMD EPYC).", "HSE06 single point, 6 runs (79 to 81 atoms): 13 to 37 s each on 16 vCPUs (AMD EPYC, Intel Xeon)."]}